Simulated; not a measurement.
{"film": "amorphous Ga–Zn oxide (Ga:Zn = 1:1)", "defect": "one added O", "series": "Added O atoms in amorphous Ga–Zn oxide (Ga:Zn = 1:1), from site to site", "method": "Plane-wave PAW DFT in our DFT code, at the one k-point (¼, ¼, ¼) and at the film's own fixed lattice. r²SCAN found the structures, with the middle of a smooth cutoff at 330 eV in the searches and then at 540 eV. HSE06, DD-PBE0 and HISS are single points at those structures, at 510 eV. DD-PBE0 has 1/ε∞ = 0.306 of exact exchange, by the film's calculated ε∞, and HISS is a double range-separated hybrid. An even number of electrons was relaxed without spin, and then tested for a lower magnetic state in r²SCAN, but in the hybrids only at a peroxide's saddles with a narrow gap. \"HSE06, relaxed\" is no single point, but has each structure converged again in HSE06. At each charge DFT relaxed starting structures about the site. Where a first round of those gave a form of the wanted sort, with an even number of electrons, a learned potential proposed more. The lowest form of that sort was taken, which needn't be the lowest in the cell. Where hops were searched, it then settled, step by step, into any lower minimum that it reaches with its charge kept, either over less than 0.2 eV or, if that minimum is no hop away, by a way no higher than its lowest hop. The film wasn't annealed about it. At −2 the added O is an oxide ion like the rest, and is taken to be the one that is left over when all O are matched to the perfect film's sites by the least movement. At 0 two O are bonded, as a peroxide. The first starts lay within about 3.5 Å of the chosen O, and were followed wherever they relaxed to. The charge −1, which has one hole within 4.2 Å of the added O, was searched from their forms. A single hole counts as trapped if two atoms have at least 0.45 of its spin in r²SCAN, by Hirshfeld's moments. r²SCAN tends to spread a hole, and to distort the film too little about it. It may find none where a hybrid would, and the hybrids' single points may bind one too weakly. That, or a missed form, would make the correlation energy U too low. So a hole was also relaxed in HSE06 directly, with the metals pushed back from one O near the defect, and the spin set there. It began from r²SCAN's lowest minimum, or from the form with no hole, and r²SCAN's starts may include its result. In \"HSE06, relaxed\", levels and comparisons between sites take the lower of the two forms, unless that hole went over 4.2 Å away. Where it's over 0.1 eV the lower, those comparisons leave out the other methods' values that involve this charge, as a film's means always do. They leave out those values in every method where HSE06's hole didn't stay at the defect, and r²SCAN's lies over 0.2 eV above one that spread or went elsewhere. A hop moves the defect by over 1.5 Å, or changes which anions are bonded to each other. It keeps its charge all the way, and in r²SCAN has a barrier back of at least 0.15 eV. Ways on which the charge leaves for a band weren't aimed at, and don't count. An oxide ion often moves by pushing on the next, so any O within 3 Å of it may make that move. But where the spare's own place moves no more than 1.5 Å, it's called a rearrangement, and isn't ranked among the ion's hops. A peroxide's paths were searched without spin, so a lower one on which its two holes part would be missed. A hop's barrier is r²SCAN's highest saddle over the start, with no zero-point energy or correction for images. Where it has several, those within 0.1 eV of that one were tested too, and some lower ones, as where its prefactor is large. So was every saddle at which a peroxide's bond is over 1.6 Å long, or shared with a third O, as the hybrids raise those. Its rate adds the waiting time over any of them that lengthens the wait by a quarter or more in some method. An untested one may still be the slowest. A rate is along that one way, and counts no time in any minimum but the start. A hop's end may fall further. A single hop may be undone, so these aren't the activation energies of diffusion. Climbing-image nudged elastic bands (NEBs) ran towards the likeliest neighbouring minima. A saddle was sought at each hump, and any that converged was relaxed down both sides, until saddles, or NEBs with no hump, joined the two ends, or a few rounds had run. The lowest hops found are given, with each sort of end in turn. Rates are from harmonic transition-state theory with quantum modes and no thermal expansion, times Skodje and Truhlar's tunnelling factor for a parabolic barrier. A prefactor is one saddle's rate divided by exp(−barrier/kT), so it includes the zero-point energy, which the barrier leaves out. Every method's rate has r²SCAN's prefactor, in which any other mode within 15 cm⁻¹ of zero counts as 15. The modes are the whole cell's, at the lower cutoff. Structures and charges are r²SCAN's. A way that was still unjoined after a few rounds of NEBs was dropped, unless those put it under every joined hop, in which case more were run. In, Ga and Zn count as bonded to O, F or N within 2.65, 2.35 and 2.5 Å, and to Cl within 0.35 more. Two anions are bonded within 2.1 Å, or 2.3 with Cl. A metal's count of O leaves out an added O₂. Its bond to O is broken or made if it passes that length by 0.15 Å on both sides.", "film's_making": "The film is modelled by 8 cubic, periodic and stoichiometric cells of 162 atoms, with no surface and no hydrogen of their own. A learned potential cooled each from a melt, at 10 K/ps from 1,900 to 700 K, at no pressure. r²SCAN relaxed the cells to zero pressure, though a cube keeps a shear stress of about 1 GPa, and aged them: it put a vacancy (neutral, and +2) or a proton at each O, or a hydride beside each metal atom, relaxed, undid that and relaxed again, and kept any form that was over 0.04 eV lower with no O–O or metal–metal bond. A wider search can still find lower ones. A sputtered or ALD film isn't made so, and its structure may differ.", "known_errors": "At 14 sites of seven such defects in two compositions, r²SCAN's search was repeated with about twice the starts and paths. Two, of F and Cl in an O's place, found lower starts and hadn't ended. Of the others' 14 lowest barriers, eight stayed within 0.05 eV, and six fell, by 3 to 23%, so a lower hop is often missed. Converged again in cells four times as large, in r²SCAN at the lower cutoff, 13 barriers moved by 0.06 eV (root mean square; 4% of their mean), and one of them by about 20%. Another, which moves 26 atoms, didn't converge there. At the same structures, 94 r²SCAN barriers, none of them O₂'s, differed in VASP by 0.05 eV (root mean square; 4% of their mean), and the oxide ion's by 9%. Against the RPA at the same structures, 131 barriers of F, Cl, N₂ and the oxide ion differed by 8% in r²SCAN, 4% in HSE06, 5% in DD-PBE0 and 14% in HISS (root mean squares, over their mean of 1.3 eV). But 31 of a peroxide were on average 5% under the RPA's in r²SCAN, and 28% over it in HSE06, 33% in DD-PBE0 and 55% in HISS. These defects' prefactors weren't tested, and nor was the harmonic approximation.", "lab_check": "We know of no measured barrier or rate that is surely this defect's, so these values are unchecked.", "cell": {"atoms": "Ga36 Zn36 O90", "side_Å": 12.66, "film's_density_g/cm³": 5.17}, "site": "cell 6, site 89, an O that was chosen at random, apart from its cell's others", "charges": [{"charge": "−2", "start": {"it_is": "an oxide ion", "its_anions": [{"atom": "O", "its_metals_(and_how_many_O_each_has)": "Ga at 1.81 Å (4 O), Zn at 1.93 Å (5 O), Zn at 1.94 Å (5 O)", "Bader_charge_e": -1.31}]}, "other_charges'_lowest_forms,_with_electrons_at_the_conduction_edge": {"0": {"away_Å": 5.2, "over_this_start,_with_that_move_but_no_barrier_eV": {"r²SCAN": 2.48, "HSE06": 3.02, "DD-PBE0": 4.14, "HISS": 4.02, "HSE06, relaxed": 3.03}}, "−1": {"away_Å": 0.2, "over_this_start,_with_that_move_but_no_barrier_eV": {"HSE06, relaxed": 1.82}}}, "search": "22 relaxations at neighbouring places, 21 NEBs and 16 saddles, some of which may be the same", "hops": [{"hop": "the spare oxide ion moves on", "the_spare's_place_moves,_whichever_O_takes_it,_by_Å": 4.46, "saddles_on_the_way": 1, "film's_change": {"furthest_move": "O by 2.60 Å", "move_over_0.5_Å": "3 O, 1 Ga and 1 Zn", "bonds_broken": "3 Ga–O and 2 Zn–O", "bonds_made": "3 Ga–O and 3 Zn–O"}, "saddle": {"its_unstable_mode_moves_most": "O", "moving_O's_metals": "Ga at 1.86 Å (4 O), Zn at 2.06 Å (5 O)", "atoms_within_3.5_Å_of_the_moving_O_xyz": "O 0.00 0.00 0.00; Ga -1.09 0.83 -1.26; Zn 1.43 -1.34 -0.65; Ga 0.49 2.25 0.59; Ga -1.22 -2.03 0.55; O 0.32 2.17 -1.42; O -2.34 -0.71 1.10; O -0.24 -2.52 -1.01; Zn -1.45 0.56 2.24; O 0.13 1.57 2.30; O 1.39 -0.40 -2.70; O -1.53 -0.24 -2.69; O 2.90 0.72 -0.92; Ga 1.76 1.35 -2.27; O -2.55 1.88 -0.84; O 2.03 -2.45 1.06; O -0.48 -2.57 2.21", "imaginary_wavenumber_cm⁻¹": 153}, "end": {"it_is": "an oxide ion", "its_anions": [{"atom": "O", "its_metals_(and_how_many_O_each_has)": "Ga at 1.87 Å (4 O), Ga at 1.93 Å (5 O), Zn at 2.02 Å (5 O)", "Bader_charge_e": -1.3}]}, "end_over_the_start_eV": {"r²SCAN": 0.51, "HSE06": 0.54, "DD-PBE0": 0.58, "HISS": 0.69, "HSE06, relaxed": 0.54}, "barrier_eV": {"r²SCAN": 1.02, "HSE06": 1.08, "DD-PBE0": 1.12, "HISS": 1.24, "HSE06, relaxed": 1.08}, "barrier's_range_across_methods": {"eV": 0.22, "percent_of_their_mean": 19}, "zero-point_change_eV": -0.03, "rates": {"100 °C": {"prefactor_THz": 2.6, "log10_of_the_rate_per_second": {"r²SCAN": -1.4, "HSE06": -2.2, "DD-PBE0": -2.7, "HISS": -4.3, "HSE06, relaxed": -2.2}, "range_in_decades": 2.9}, "250 °C": {"prefactor_THz": 2.1, "log10_of_the_rate_per_second": {"r²SCAN": 2.5, "HSE06": 1.9, "DD-PBE0": 1.5, "HISS": 0.4, "HSE06, relaxed": 1.9}, "range_in_decades": 2.1}, "400 °C": {"prefactor_THz": 1.9, "log10_of_the_rate_per_second": {"r²SCAN": 4.7, "HSE06": 4.2, "DD-PBE0": 3.9, "HISS": 3.0, "HSE06, relaxed": 4.2}, "range_in_decades": 1.6}}}, {"hop": "the spare oxide ion moves on", "the_spare's_place_moves,_whichever_O_takes_it,_by_Å": 2.38, "saddles_on_the_way": 3, "film's_change": {"furthest_move": "O by 2.38 Å", "move_over_0.5_Å": "5 O, 1 Ga and 2 Zn", "bonds_broken": "1 Ga–O and 2 Zn–O", "bonds_made": "4 Ga–O and 4 Zn–O"}, "saddle": {"its_unstable_mode_moves_most": "O", "moving_O's_metals": "Ga at 1.92 Å (5 O), Zn at 1.94 Å (5 O), Ga at 2.04 Å (5 O), Zn at 2.38 Å (5 O), Zn at 2.39 Å (5 O)", "atoms_within_3.5_Å_of_the_moving_O_xyz": "O 0.00 0.00 0.00; Ga 0.02 1.43 -1.28; Zn -0.91 -1.44 0.93; Ga 1.99 -0.49 0.06; Zn -0.44 -1.49 -1.80; Zn 1.08 1.64 1.37; O 1.90 1.38 -0.59; O 1.16 -2.12 0.33; O -1.43 2.30 -0.35; O -0.88 0.31 -2.59; O -2.71 -0.35 0.82; O 2.24 0.07 1.93; O -1.36 -2.60 -0.57; Ga -2.80 1.49 0.56; O -0.28 2.57 2.31", "imaginary_wavenumber_cm⁻¹": 132}, "end": {"it_is": "an oxide ion", "its_anions": [{"atom": "O", "its_metals_(and_how_many_O_each_has)": "Ga at 1.93 Å (5 O), Ga at 1.95 Å (5 O), Zn at 2.01 Å (5 O), Zn at 2.01 Å (5 O)", "Bader_charge_e": -1.32}]}, "end_over_the_start_eV": {"r²SCAN": 1.23, "HSE06": 1.3, "DD-PBE0": 1.36, "HISS": 1.59, "HSE06, relaxed": 1.3}, "barrier_eV": {"r²SCAN": 1.49, "HSE06": 1.56, "DD-PBE0": 1.62, "HISS": 1.83, "HSE06, relaxed": 1.56}, "barrier's_range_across_methods": {"eV": 0.33, "percent_of_their_mean": 21}, "zero-point_change_eV": -0.08, "rates": {"100 °C": {"prefactor_THz": 82.0, "log10_of_the_rate_per_second": {"r²SCAN": -6.3, "HSE06": -7.1, "DD-PBE0": -7.9, "HISS": -10.7, "HSE06, relaxed": -7.2}, "range_in_decades": 4.5}, "250 °C": {"prefactor_THz": 60.0, "log10_of_the_rate_per_second": {"r²SCAN": -0.6, "HSE06": -1.2, "DD-PBE0": -1.8, "HISS": -3.8, "HSE06, relaxed": -1.2}, "range_in_decades": 3.2}, "400 °C": {"prefactor_THz": 52.0, "log10_of_the_rate_per_second": {"r²SCAN": 2.5, "HSE06": 2.1, "DD-PBE0": 1.6, "HISS": 0.0, "HSE06, relaxed": 2.0}, "range_in_decades": 2.5}}}], "barriers_of_the_other_hops_that_were_found,_in_r²SCAN_at_the_lower_cutoff_eV": [1.56, 1.6, 1.99, 2.07, 2.45]}, {"charge": "0", "start": {"it_is": "a peroxide ion", "bonds": ["O–O at 1.497 Å"], "its_anions": [{"atom": "O", "its_metals_(and_how_many_O_each_has)": "Zn at 2.10 Å (5 O), Ga at 2.25 Å (5 O), Ga at 2.27 Å (5 O), Zn at 2.34 Å (5 O)", "Bader_charge_e": -0.73}, {"atom": "O", "its_metals_(and_how_many_O_each_has)": "Zn at 1.98 Å (4 O), Zn at 2.06 Å (5 O), Zn at 2.06 Å (4 O)", "Bader_charge_e": -0.73}]}, "other_charges'_lowest_forms,_with_electrons_at_the_conduction_edge": {"−1": {"away_Å": 5.0, "over_this_start,_with_that_move_but_no_barrier_eV": {"HSE06, relaxed": -1.2}}, "−2": {"away_Å": 5.2, "over_this_start,_with_that_move_but_no_barrier_eV": {"r²SCAN": -2.48, "HSE06": -3.02, "DD-PBE0": -4.14, "HISS": -4.02, "HSE06, relaxed": -3.03}}}, "search": "36 relaxations at neighbouring places, 20 NEBs and 24 saddles, some of which may be the same", "hops": [{"hop": "the O–O bond passes to another pair of O", "saddles_on_the_way": 1, "film's_change": {"furthest_move": "O by 1.15 Å", "move_over_0.5_Å": "1 O and 1 Zn", "bonds_broken": "1 Zn–O", "bonds_made": "1 Zn–O"}, "saddle": {"its_unstable_mode_moves_most": "O", "bonds": ["O–O at 1.904 Å"], "its_anions": [{"atom": "O", "its_metals_(and_how_many_O_each_has)": "Zn at 1.97 Å (4 O), Zn at 1.97 Å (4 O), Zn at 2.04 Å (4 O)", "Bader_charge_e": -0.95}, {"atom": "O", "its_metals_(and_how_many_O_each_has)": "Zn at 1.93 Å (4 O), Zn at 1.96 Å (4 O), Zn at 2.11 Å (5 O)", "Bader_charge_e": -0.74}], "moving_O's_metals": "Zn at 1.93 Å (4 O), Zn at 1.96 Å (4 O), Zn at 2.11 Å (5 O)", "atoms_within_3.5_Å_of_the_moving_O_xyz": "O 0.00 0.00 0.00; O -1.10 -1.04 -1.15; Zn -1.06 1.60 -0.23; Zn 0.74 -0.43 -1.76; Zn 0.29 -0.55 2.02; O 1.57 0.78 1.29; O -2.63 0.94 0.61; O -1.14 -1.83 1.89; Zn -1.11 -2.65 -0.01; O 2.15 -1.56 -1.39; O 1.93 -1.85 1.70; O -0.58 3.07 0.98; Zn 0.75 2.39 2.14; O 0.24 0.67 -3.25; Zn -2.91 -0.85 1.44; Zn 1.89 -2.92 0.03", "imaginary_wavenumber_cm⁻¹": 264}, "end": {"it_is": "a peroxide ion", "bonds": ["O–O at 1.493 Å"], "its_anions": [{"atom": "O", "its_metals_(and_how_many_O_each_has)": "Zn at 1.99 Å (4 O), Zn at 2.00 Å (4 O)", "Bader_charge_e": -0.7}, {"atom": "O", "its_metals_(and_how_many_O_each_has)": "Zn at 1.93 Å (4 O), Zn at 1.96 Å (4 O), Zn at 2.33 Å (5 O)", "Bader_charge_e": -0.71}]}, "end_over_the_start_eV": {"r²SCAN": 0.54, "HSE06": 0.55, "DD-PBE0": 0.59, "HISS": 0.71, "HSE06, relaxed": 0.55}, "barrier_eV": {"r²SCAN": 1.06, "HSE06": 1.55, "DD-PBE0": 1.71, "HISS": 1.95, "HSE06, relaxed": 1.54}, "barrier's_range_across_methods": {"eV": 0.9, "percent_of_their_mean": 58}, "zero-point_change_eV": -0.06, "rates": {"100 °C": {"prefactor_THz": 33.0, "log10_of_the_rate_per_second": {"r²SCAN": -0.7, "HSE06": -7.4, "DD-PBE0": -9.6, "HISS": -12.9, "HSE06, relaxed": -7.3}, "range_in_decades": 12.1}, "250 °C": {"prefactor_THz": 25.0, "log10_of_the_rate_per_second": {"r²SCAN": 3.2, "HSE06": -1.5, "DD-PBE0": -3.1, "HISS": -5.4, "HSE06, relaxed": -1.4}, "range_in_decades": 8.7}, "400 °C": {"prefactor_THz": 23.0, "log10_of_the_rate_per_second": {"r²SCAN": 5.5, "HSE06": 1.7, "DD-PBE0": 0.5, "HISS": -1.3, "HSE06, relaxed": 1.8}, "range_in_decades": 6.7}}}], "barriers_of_the_other_hops_that_were_found,_in_r²SCAN_at_the_lower_cutoff_eV": [1.07, 1.13, 1.27, 1.27, 1.49], "notes": ["r²SCAN's search also met a minimum 0.16 eV under the start, with the defect 3.2 Å away and 5 of the atoms moved by over 0.5 Å.", "In r²SCAN, HSE06, DD-PBE0, HISS and relaxed HSE06, another charge's lowest form lies under the top of every hop that was found, so it may sooner change its charge in a film that has free electrons. Doing so in place may take more."]}], "note_on_the_runs": "A run of rough relaxations has up to four, with the time of all and the steps of the longest.", "run_times": ["rough r²SCAN relaxations of a search, in our DFT code, 15 runs (163 atoms): 364 to 1,021 s each on 4 vCPUs (AMD EPYC, AMD EPYC 9755, Intel Xeon).", "rough r²SCAN bands, with their saddles and descents, in our DFT code, 41 runs (163 atoms): 210 to 5,500 s each on 4 vCPUs (AMD EPYC, AMD EPYC 9755, Intel Xeon).", "r²SCAN saddle search and single point, in our DFT code, 3 runs (163 atoms): 269 to 324 s each on 8 vCPUs (AMD EPYC, Intel Xeon).", "single points in HSE06, DD-PBE0, HISS, with the search for lower states, in our DFT code, 6 runs (163 atoms): 36 to 42 s each on one H100.", "HSE06 saddle search and single point, in our DFT code, 3 runs (163 atoms): 23 to 28 s each on one H100.", "r²SCAN relaxation and single point, in our DFT code, 3 runs (163 atoms): 133 to 315 s each on 8 vCPUs (AMD EPYC, Intel Xeon).", "HSE06 relaxation and single point, in our DFT code, 3 runs (163 atoms): 20 to 23 s each on one H100.", "the whole cell's rough r²SCAN force constants, by finite differences, in our DFT code, 5 runs (163 atoms): 150 to 169 s each on one H100."]}